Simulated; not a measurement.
{"material": "Pnnm PtO₂(110) on C2/m In₂Si₂O₇(010)", "family": "junctions of semiconductors and insulators", "design": {"substrate": "In2Si2O7", "film": "PtO2", "fit": 1}, "method": "One abrupt interface between two stoichiometric slabs in vacuum, at 0 K, with the film strained to the substrate. Indices are on the axes of each space group's standard setting. Each crystal was relaxed beforehand in r²SCAN+rVV10 in VASP. The learned potential PET-MAD ranked its faces and endings, and with D3 chose the arrangement, and but for magnetic metals and some other magnets set the film's thinning and inner displacements and each slab's far face, which DFT holds as they are. r²SCAN+rVV10 in our DFT code (PAW, 480 eV, dipole correction) relaxed up to 6 Å on each side of the interface, and the same atoms of each slab alone, for up to three pairs of endings. The values are those of the pair with the highest work of separation less the cost of its two cuts, which is the potential's less what the bare slabs gain in DFT. Band edges are those of the unstrained bulk crystals in HSE06, plus any spin–orbit shift from r²SCAN in VASP, lined up by the atoms' potentials in each slab's middle, and followed to the interface along any field there.", "check_against_measurements": {"summary": "The valence offsets were compared with published measurements on 103 pairs, whatever face was measured, and the conduction offsets on 40, many of them derived from measured gaps. They were 0.91 and 0.93 eV off (root mean square). Half of the valence offsets were within 0.38 eV, but 19 missed by over 1 eV, and the worst by 3.9 eV. Sorted afterwards, those with a face that is said to be made neutral by a partly filled plane, or with a warning of a field, did no better than predicting no change, and those with a gap of over 6 eV were about 1.2 eV off. The work and the dipole are unchecked. About a fifth of the library was added after this comparison: most of its magnets, ordered alloys and semimetals, every crystal of over 24 atoms, and those with Pr, Nd or a noble gas.", "properties": {"valence offset": {"bar": "missed, with a mean error in a change of 0.92 eV, against a bar of 0.35 and 1.76 for predicting no change", "least_change_taken_as_resolved": "0.95 eV"}, "conduction offset": {"bar": "missed, with a mean error in a change of 0.70 eV, against a bar of 0.35 and 1.42 for predicting no change", "least_change_taken_as_resolved": "0.95 eV"}}}, "warnings": ["Nothing tests how far the two crystals would react in time, or whether this interface could be grown. Other faces, endings or oxygen contents can give very different values."], "caution": "Some of these results are doubtful; see the notes after them.", "substrate": {"formula": "In2Si2O7", "space_group": "C2/m", "lattice_lengths_A": [6.643, 8.621, 4.704], "face": "(010)", "cells_in_the_ending": 1, "outer_planes_before_relaxing": "In, O₂ at 0.3 Å, Si₂O₃ at 1.7 Å", "on_the_relaxed_bare_face": "each element's outermost atom lies at a depth of 0.0 Å for O, 0.1 Å for In and 1.4 Å for Si", "hse06_gap_eV": 4.78, "r2scan_rvv10_gap_without_spin_orbit_coupling_eV": 3.6, "spin_orbit_coupling_included": true, "bare_ionisation_energy_eV": 7.86, "bare_electron_affinity_eV": 3.08}, "film": {"formula": "PtO2", "space_group": "Pnnm", "lattice_lengths_A": [4.501, 4.525, 3.154], "face": "(110)", "cells_in_the_ending": 1, "outer_planes_before_relaxing": "O, O at 0.9 Å, Pt₂ at 1.2 Å, O at 1.5 Å", "on_the_relaxed_bare_face": "each element's outermost atom lies at a depth of 0.0 Å for O and 1.2 Å for Pt", "note": "The lattice lengths are the unstrained crystal's, and the bare levels the strained film's.", "hse06_gap_eV": 2.11, "r2scan_rvv10_gap_without_spin_orbit_coupling_eV": 0.87, "spin_orbit_coupling_included": true, "bare_ionisation_energy_eV": 8.45, "bare_electron_affinity_eV": 6.34}, "fit": "3 cells of PtO₂(110) on 2 of In₂Si₂O₇(010), with [1-1-1] along [101], in 61.0 Å² and 236 atoms; the film is strained by +1.8% and −0.8% in the plane and +0.1% along its normal", "values": {"valence_offset_eV": 1.12, "conduction_offset_eV": -1.54, "work_of_separation_J_per_m2": 1.07, "shortest_distance_across_A": 1.96, "interface_dipole_eV": 1.71, "alignment": "straddling (type I), with the lower conduction edge in PtO₂ and the higher valence edge in PtO₂"}, "standard_errors": {}, "definitions": {"valence_offset_eV": "The film's valence edge less the substrate's.", "conduction_offset_eV": "The film's conduction edge less the substrate's.", "work_of_separation_J_per_m2": "The energy to part the interface into two relaxed slabs, with the film still strained.", "shortest_distance_across_A": "The shortest distance between an atom of the substrate and one of the film.", "interface_dipole_eV": "How far joining raises the film's levels against the substrate's, from where a common vacuum level puts them."}, "search": ["the learned potential PET-MAD, with D3's dispersion, relaxed 32 placings, and has a work of separation of 0.99 J/m² for this one", "In₂Si₂O₇ ends, before relaxing and in one cell of its face, in In, O₂ at 0.3 Å, Si₂O₃ at 1.7 Å", "PtO₂ ends, before relaxing and in one cell of its face, in O, O at 0.9 Å, Pt₂ at 1.2 Å, O at 1.5 Å"], "other_endings": [], "bonding": "shortest distance across 1.96 Å (O–O, the film's atom first); contacts within 1.17 times their covalent radii and 0.7 Å of both atoms' shortest: Pt–O 3.3 per nm² at 2.08–2.23 Å, O–In 6.6 per nm² at 2.19–2.34 Å, Pt–In 1.6 per nm² at 2.69 Å", "structure": {"cell_A": [[3.236, 6.479, 0.0], [-6.173, 6.479, 0.0], [0.0, 0.0, 56.0]], "symbols": "In O O Si Si O O O O O In In O O Si Si O O O O O In In O O Si Si O O O O O In In O O Si Si O O O O O In In O O Si Si O O O O O In In O O Si Si O O O O O In In O O Si Si O O O O O In In O O Si Si O O O O O In In O O Si Si O O O O O In In O O Si Si O O O O O In O O Pt Pt O O O O Pt Pt O O O O Pt Pt O O O O Pt Pt O O O O Pt Pt O O O O Pt Pt O O O O Pt Pt O O O O Pt Pt O O O O Pt Pt O O O O Pt Pt O O O O Pt Pt O O O O Pt Pt O O O O Pt Pt O O O O Pt Pt O O O O Pt Pt O O O O Pt Pt O O O O Pt Pt O O O O Pt Pt O O O O Pt Pt O O O O Pt Pt O O O O Pt Pt O O", "substrate_atoms": 110, "positions_from_the_learned_potential_A": [[-0.74, 3.24, 6.61], [0.71, 1.8, 6.51], [-3.65, 11.16, 6.5], [1.68, 5.08, 7.85], [-4.62, 7.88, 7.85], [-3.82, 6.48, 7.61], [0.44, 4.04, 8.13], [-3.38, 8.92, 8.13], [-3.57, 11.54, 9.21], [0.63, 1.42, 9.21], [-0.74, 3.24, 9.7], [-1.47, 6.48, 10.62], [-0.07, 4.77, 10.98], [-2.87, 8.19, 10.97], [-3.81, 8.29, 12.3], [0.87, 4.67, 12.3], [1.62, 3.24, 12.3], [-5.0, 7.19, 12.3], [2.07, 5.77, 12.3], [-2.89, 8.19, 13.65], [-0.05, 4.76, 13.65], [-1.47, 6.48, 13.96], [-0.73, 3.24, 14.95], [0.68, 1.52, 15.27], [-3.62, 11.43, 15.27], [1.63, 5.05, 16.61], [-4.57, 7.91, 16.61], [-3.82, 6.48, 16.61], [0.43, 3.95, 16.61], [-3.37, 9.01, 16.61], [-3.62, 11.43, 17.96], [0.68, 1.52, 17.96], [-0.73, 3.24, 18.27], [-1.47, 6.48, 19.26], [-0.05, 4.76, 19.58], [-2.89, 8.19, 19.58], [-3.81, 8.29, 20.92], [0.87, 4.67, 20.92], [1.62, 3.24, 20.92], [-5.0, 7.19, 20.92], [2.07, 5.77, 20.92], [-2.9, 8.15, 22.26], [-0.09, 4.71, 22.24], [-1.41, 6.48, 22.61], [-2.34, 9.73, 23.44], [0.7, 1.43, 24.17], [2.2, 5.1, 23.77], [1.43, 5.12, 25.2], [-4.36, 7.99, 25.41], [0.37, 6.33, 25.49], [0.36, 3.88, 25.29], [-3.34, 9.23, 25.19], [-3.57, 11.63, 26.31], [-4.96, 8.13, 26.94], [-1.99, 10.24, 26.59], [-2.21, 9.72, 6.61], [-0.76, 8.28, 6.51], [-2.18, 4.68, 6.5], [-3.03, 5.08, 7.85], [0.09, 7.88, 7.85], [0.88, 6.48, 7.61], [-1.02, 10.52, 8.13], [-1.92, 2.44, 8.13], [-2.1, 5.06, 9.21], [-0.84, 7.9, 9.21], [-2.2, 9.72, 9.7], [3.23, 6.48, 10.62], [-1.54, 11.24, 10.98], [-1.4, 1.71, 10.97], [0.89, 8.29, 12.3], [-3.83, 4.67, 12.3], [-3.09, 3.24, 12.3], [-0.3, 7.19, 12.3], [-2.64, 5.77, 12.3], [-1.42, 1.72, 13.65], [-1.52, 11.24, 13.65], [-0.0, 0.0, 13.96], [-2.2, 9.72, 14.95], [-0.78, 8.0, 15.27], [-2.15, 4.96, 15.27], [-3.08, 5.05, 16.61], [0.14, 7.91, 16.61], [0.88, 6.48, 16.61], [-1.03, 10.43, 16.61], [-1.9, 2.53, 16.61], [-2.15, 4.96, 17.96], [-0.78, 8.0, 17.96], [-2.2, 9.72, 18.27], [-0.0, 0.0, 19.26], [-1.52, 11.24, 19.58], [-1.42, 1.72, 19.58], [0.89, 8.29, 20.92], [-3.83, 4.67, 20.92], [-3.09, 3.24, 20.92], [-0.3, 7.19, 20.92], [-2.64, 5.77, 20.92], [-1.4, 1.7, 22.27], [-1.61, 11.25, 22.19], [-6.15, 6.51, 22.64], [-0.74, 3.16, 23.62], [-0.9, 8.06, 24.03], [-2.11, 4.9, 23.81], [-3.15, 5.15, 25.03], [-0.04, 7.88, 25.42], [-3.37, 6.73, 25.22], [-1.36, 10.98, 24.75], [-1.86, 2.2, 25.27], [-2.74, 4.4, 26.36], [-0.93, 8.34, 26.78], [-1.0, 3.39, 26.81], [-4.42, 5.35, 49.5], [0.23, 0.94, 48.55], [-4.37, 8.65, 48.29], [-2.75, 11.9, 48.29], [-2.79, 9.9, 48.34], [-4.42, 5.56, 47.04], [-4.36, 8.2, 46.31], [-2.75, 10.49, 45.4], [-4.41, 5.25, 45.09], [0.25, 2.02, 45.09], [-5.97, 6.49, 44.79], [-1.22, 8.8, 43.87], [-4.41, 4.91, 43.11], [0.24, 0.77, 42.2], [-4.36, 8.49, 41.89], [-2.74, 11.73, 41.89], [-2.78, 9.72, 41.58], [-4.41, 5.58, 40.68], [-4.36, 8.17, 39.92], [-2.75, 10.5, 39.01], [-4.41, 5.26, 38.7], [0.25, 2.02, 38.7], [-5.97, 6.5, 38.39], [-1.22, 8.83, 37.48], [-4.41, 4.95, 36.72], [0.24, 0.8, 35.81], [-4.36, 8.52, 35.51], [-2.74, 11.76, 35.51], [-2.78, 9.76, 35.2], [-4.41, 5.61, 34.29], [-4.36, 8.2, 33.53], [-2.74, 10.48, 32.59], [-4.4, 5.25, 32.32], [0.26, 2.02, 32.3], [-5.97, 6.49, 32.05], [-1.24, 8.75, 31.0], [-4.4, 4.89, 30.37], [0.26, 0.72, 29.47], [-1.19, 8.38, 29.0], [-2.75, 11.72, 29.21], [-2.78, 9.68, 28.62], [-4.48, 5.33, 27.93], [1.85, 5.35, 49.5], [0.33, 7.41, 48.55], [-1.33, 2.17, 48.29], [0.29, 5.42, 48.29], [0.25, 3.42, 48.34], [1.86, 5.56, 47.04], [-1.32, 1.72, 46.31], [0.29, 4.01, 45.4], [1.86, 5.25, 45.09], [0.35, 8.49, 45.09], [0.3, 6.49, 44.79], [-4.36, 8.8, 43.87], [1.87, 4.91, 43.11], [0.34, 7.25, 42.2], [-1.32, 2.01, 41.89], [0.3, 5.25, 41.89], [0.25, 3.24, 41.58], [1.87, 5.58, 40.68], [-1.32, 1.69, 39.92], [0.29, 4.03, 39.01], [1.87, 5.26, 38.7], [0.35, 8.5, 38.7], [0.3, 6.5, 38.39], [-4.36, 8.83, 37.48], [1.87, 4.95, 36.72], [0.34, 7.28, 35.81], [-1.32, 2.04, 35.51], [0.3, 5.28, 35.51], [0.26, 3.28, 35.2], [1.87, 5.61, 34.29], [-1.32, 1.72, 33.53], [0.3, 4.01, 32.6], [1.87, 5.25, 32.35], [0.35, 8.49, 32.3], [0.31, 6.49, 32.06], [-4.33, 8.74, 30.99], [1.88, 4.9, 30.44], [0.33, 7.19, 29.48], [-4.39, 8.39, 28.93], [0.31, 5.22, 29.22], [0.24, 3.22, 28.78], [1.86, 5.69, 28.11], [-1.28, 5.35, 49.5], [-2.8, 7.41, 48.55], [-1.23, 8.65, 48.29], [-2.85, 5.42, 48.29], [-2.89, 3.42, 48.34], [-1.28, 5.56, 47.04], [-1.22, 8.2, 46.31], [-2.85, 4.01, 45.4], [-1.27, 5.25, 45.09], [-2.79, 8.49, 45.09], [-2.84, 6.49, 44.79], [-1.32, 2.32, 43.87], [-1.27, 4.91, 43.11], [-2.8, 7.25, 42.2], [-1.22, 8.49, 41.89], [-2.84, 5.25, 41.89], [-2.88, 3.24, 41.58], [-1.27, 5.58, 40.68], [-1.22, 8.17, 39.92], [-2.84, 4.03, 39.01], [-1.27, 5.26, 38.7], [-2.79, 8.5, 38.7], [-2.83, 6.5, 38.39], [-1.32, 2.36, 37.48], [-1.27, 4.95, 36.72], [-2.79, 7.28, 35.81], [-1.22, 8.52, 35.51], [-2.84, 5.28, 35.51], [-2.88, 3.28, 35.2], [-1.27, 5.61, 34.29], [-1.22, 8.2, 33.53], [-2.85, 4.01, 32.6], [-1.28, 5.25, 32.33], [-2.79, 8.48, 32.27], [-2.84, 6.49, 32.01], [-1.31, 2.33, 31.15], [-1.29, 4.92, 30.39], [-2.81, 7.17, 29.27], [-1.32, 1.89, 29.1], [-2.84, 5.17, 29.12], [-2.85, 3.16, 28.81], [-1.18, 5.32, 27.95]], "relaxed_positions_A": [[-0.74, 3.24, 6.61], [0.71, 1.8, 6.51], [-3.65, 11.16, 6.5], [1.68, 5.08, 7.85], [-4.62, 7.88, 7.85], [-3.82, 6.48, 7.61], [0.44, 4.04, 8.13], [-3.38, 8.92, 8.13], [-3.57, 11.54, 9.21], [0.63, 1.42, 9.21], [-0.74, 3.24, 9.7], [-1.47, 6.48, 10.62], [-0.07, 4.77, 10.98], [-2.87, 8.19, 10.97], [-3.81, 8.29, 12.3], [0.87, 4.67, 12.3], [1.62, 3.24, 12.3], [-5.0, 7.19, 12.3], [2.07, 5.77, 12.3], [-2.89, 8.19, 13.65], [-0.05, 4.76, 13.65], [-1.47, 6.48, 13.96], [-0.73, 3.24, 14.95], [0.68, 1.52, 15.27], [-3.62, 11.43, 15.27], [1.63, 5.05, 16.61], [-4.57, 7.91, 16.61], [-3.82, 6.48, 16.61], [0.43, 3.95, 16.61], [-3.37, 9.01, 16.61], [-3.62, 11.43, 17.96], [0.68, 1.52, 17.96], [-0.73, 3.24, 18.27], [-1.47, 6.48, 19.26], [-0.05, 4.76, 19.58], [-2.89, 8.19, 19.58], [-3.81, 8.29, 20.92], [0.87, 4.67, 20.92], [1.62, 3.24, 20.92], [-5.0, 7.19, 20.92], [2.07, 5.77, 20.92], [-2.89, 8.15, 22.26], [-0.09, 4.71, 22.24], [-1.42, 6.48, 22.6], [-2.31, 9.73, 23.45], [0.74, 1.42, 24.17], [2.17, 5.13, 23.78], [1.39, 5.12, 25.2], [-4.34, 8.0, 25.42], [0.34, 6.32, 25.53], [0.34, 3.87, 25.28], [-3.32, 9.25, 25.19], [-3.63, 11.58, 26.35], [-4.95, 8.15, 26.94], [-1.95, 10.26, 26.58], [-2.21, 9.72, 6.61], [-0.76, 8.28, 6.51], [-2.18, 4.68, 6.5], [-3.03, 5.08, 7.85], [0.09, 7.88, 7.85], [0.88, 6.48, 7.61], [-1.02, 10.52, 8.13], [-1.92, 2.44, 8.13], [-2.1, 5.06, 9.21], [-0.84, 7.9, 9.21], [-2.2, 9.72, 9.7], [3.23, 6.48, 10.62], [-1.54, 11.24, 10.98], [-1.4, 1.71, 10.97], [0.89, 8.29, 12.3], [-3.83, 4.67, 12.3], [-3.09, 3.24, 12.3], [-0.3, 7.19, 12.3], [-2.64, 5.77, 12.3], [-1.42, 1.72, 13.65], [-1.52, 11.24, 13.65], [0.0, 0.0, 13.96], [-2.2, 9.72, 14.95], [-0.78, 8.0, 15.27], [-2.15, 4.96, 15.27], [-3.08, 5.05, 16.61], [0.14, 7.91, 16.61], [0.88, 6.48, 16.61], [-1.03, 10.43, 16.61], [-1.9, 2.53, 16.61], [-2.15, 4.96, 17.96], [-0.78, 8.0, 17.96], [-2.2, 9.72, 18.27], [0.0, 0.0, 19.26], [-1.52, 11.24, 19.58], [-1.42, 1.72, 19.58], [0.89, 8.29, 20.92], [-3.83, 4.67, 20.92], [-3.09, 3.24, 20.92], [-0.3, 7.19, 20.92], [-2.64, 5.77, 20.92], [-1.4, 1.7, 22.27], [-1.61, 11.24, 22.18], [-6.14, 6.5, 22.64], [-0.75, 3.16, 23.61], [-0.89, 8.07, 24.04], [-2.13, 4.91, 23.8], [-3.17, 5.18, 25.02], [-0.04, 7.87, 25.44], [-3.3, 6.75, 25.27], [-1.43, 11.11, 24.73], [-1.85, 2.16, 25.25], [-2.81, 4.33, 26.32], [-0.94, 8.34, 26.79], [-1.03, 3.38, 26.79], [-4.43, 5.31, 49.48], [0.22, 0.9, 48.53], [-4.38, 8.62, 48.27], [-2.76, 11.87, 48.28], [-2.8, 9.87, 48.32], [-4.43, 5.53, 47.02], [-4.37, 8.17, 46.29], [-2.76, 10.45, 45.38], [-4.42, 5.22, 45.07], [0.24, 1.98, 45.07], [-5.98, 6.46, 44.77], [-1.23, 8.77, 43.85], [-4.42, 4.88, 43.09], [0.23, 0.74, 42.19], [-4.37, 8.45, 41.88], [-2.75, 11.69, 41.88], [-2.79, 9.69, 41.57], [-4.42, 5.54, 40.66], [-4.37, 8.14, 39.9], [-2.76, 10.47, 38.99], [-4.42, 5.23, 38.68], [0.24, 1.99, 38.68], [-5.98, 6.47, 38.37], [-1.23, 8.8, 37.47], [-4.42, 4.91, 36.7], [0.23, 0.77, 35.8], [-4.37, 8.49, 35.49], [-2.75, 11.73, 35.49], [-2.79, 9.72, 35.18], [-4.42, 5.58, 34.27], [-4.37, 8.17, 33.51], [-2.75, 10.47, 32.59], [-4.42, 5.23, 32.3], [0.24, 2.0, 32.29], [-5.98, 6.47, 32.02], [-1.24, 8.74, 31.0], [-4.41, 4.91, 30.34], [0.24, 0.76, 29.45], [-1.2, 8.4, 29.0], [-2.76, 11.76, 29.19], [-2.78, 9.7, 28.61], [-4.48, 5.37, 27.91], [1.85, 5.31, 49.48], [0.32, 7.38, 48.53], [-1.34, 2.14, 48.27], [0.28, 5.39, 48.28], [0.24, 3.39, 48.32], [1.85, 5.53, 47.02], [-1.33, 1.69, 46.29], [0.28, 3.97, 45.38], [1.85, 5.22, 45.07], [0.34, 8.46, 45.07], [0.29, 6.46, 44.77], [-4.37, 8.77, 43.85], [1.86, 4.88, 43.09], [0.33, 7.21, 42.19], [-1.33, 1.97, 41.88], [0.29, 5.21, 41.88], [0.24, 3.21, 41.57], [1.86, 5.54, 40.66], [-1.33, 1.66, 39.9], [0.28, 3.99, 38.99], [1.86, 5.23, 38.68], [0.34, 8.47, 38.68], [0.29, 6.47, 38.37], [-4.37, 8.8, 37.47], [1.86, 4.91, 36.7], [0.33, 7.25, 35.8], [-1.33, 2.01, 35.49], [0.29, 5.25, 35.49], [0.25, 3.24, 35.18], [1.86, 5.58, 34.27], [-1.33, 1.69, 33.51], [0.29, 4.0, 32.6], [1.86, 5.23, 32.32], [0.34, 8.48, 32.3], [0.3, 6.47, 32.02], [-4.35, 8.74, 30.99], [1.87, 4.91, 30.39], [0.34, 7.22, 29.44], [-4.4, 8.41, 28.93], [0.3, 5.25, 29.18], [0.25, 3.25, 28.75], [1.85, 5.72, 28.07], [-1.29, 5.31, 49.48], [-2.81, 7.38, 48.53], [-1.24, 8.62, 48.27], [-2.86, 5.39, 48.28], [-2.9, 3.39, 48.32], [-1.29, 5.53, 47.02], [-1.23, 8.17, 46.29], [-2.86, 3.97, 45.38], [-1.28, 5.22, 45.07], [-2.8, 8.46, 45.07], [-2.85, 6.46, 44.77], [-1.33, 2.29, 43.85], [-1.28, 4.88, 43.09], [-2.8, 7.21, 42.19], [-1.23, 8.45, 41.88], [-2.85, 5.21, 41.88], [-2.89, 3.21, 41.57], [-1.28, 5.54, 40.66], [-1.23, 8.14, 39.9], [-2.85, 3.99, 38.99], [-1.28, 5.23, 38.68], [-2.8, 8.47, 38.68], [-2.84, 6.47, 38.37], [-1.33, 2.32, 37.47], [-1.28, 4.91, 36.7], [-2.8, 7.25, 35.8], [-1.23, 8.49, 35.49], [-2.85, 5.25, 35.49], [-2.89, 3.24, 35.18], [-1.28, 5.58, 34.27], [-1.23, 8.17, 33.51], [-2.86, 4.0, 32.6], [-1.28, 5.23, 32.31], [-2.8, 8.46, 32.26], [-2.84, 6.47, 31.98], [-1.33, 2.31, 31.16], [-1.29, 4.92, 30.35], [-2.82, 7.19, 29.27], [-1.33, 1.94, 29.05], [-2.85, 5.2, 29.12], [-2.88, 3.2, 28.79], [-1.21, 5.31, 27.91]], "largest_force_eV_per_A": 0.062}, "notes_on_the_results": {"warnings": ["The slab of PtO₂ carries a field, by which its levels are put 0.13 eV higher at the interface than in its middle. The values are less sure for that.", "Alone, the slab of PtO₂ has states deep in its gap, as a face that isn't fully reconstructed does. Its bare levels, the dipole and the work may therefore be far from a real surface's, and so may the line-up where the crystals hardly bond.", "The joined cell has next to no gap in r²SCAN, so the offsets depend on how the states there are filled."]}, "run_times": ["structure search with the learned potential PET-MAD and D3 (236 atoms): 1,159 s on 16 vCPUs (AMD EPYC).", "r²SCAN+rVV10 potentials and edges of a bulk crystal in our DFT code, 2 runs (6 to 11 atoms): 5 to 7 s each on 16 vCPUs (AMD EPYC).", "HSE06 band edges of a bulk crystal in our DFT code, 2 runs (6 to 11 atoms): 6 to 8 s each on 16 vCPUs (AMD EPYC).", "r²SCAN+rVV10 relaxation of a slab in our DFT code, 3 runs (110 to 236 atoms): 74 to 1,703 s each on 16 vCPUs (AMD EPYC, Intel Xeon).", "r²SCAN+rVV10 single point of a slab in our DFT code (236 atoms): 268 s on 60 vCPUs (AMD EPYC).", "r²SCAN+rVV10 single point of a slab in our DFT code, 2 runs (110 to 126 atoms): 75 to 361 s each on 16 vCPUs (AMD EPYC)."]}